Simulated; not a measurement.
{"film": "amorphous InGaZnO₄", "defect": "an oxygen vacancy", "series": "Oxygen vacancies in amorphous InGaZnO₄, from site to site", "method": "Plane-wave PAW DFT in our DFT code, at the one k-point (¼, ¼, ¼) and at the film's own fixed lattice. r²SCAN found the structures, with the middle of a smooth cutoff at 330 eV in the searches and then at 540 eV. HSE06, DD-PBE0 and HISS are single points at those structures, at 510 eV. DD-PBE0 has 1/ε∞ = 0.276 of exact exchange, by the film's calculated ε∞, and HISS is a double range-separated hybrid. An even number of electrons was relaxed without spin, and then tested for a lower magnetic state in r²SCAN, but in the hybrids only at saddles with a narrow gap. \"HSE06, relaxed\" is no single point, but has each structure converged again in HSE06. At each charge DFT relaxed starting structures about the site, and for a full shell that stayed there a learned potential proposed more. The lowest form at the site was taken, which needn't be the lowest in the cell. Where hops were searched, it then settled, step by step, into any lower minimum that it reaches with its electrons kept, either over less than 0.2 eV or, if that minimum is no hop away, by a way no higher than its lowest hop. Values are for the settled form unless they say otherwise. A vacancy lies at that O site of the perfect film which is left over when all O are matched to those by the least movement, so it can move while trapped electrons stay on some of the same metals. An ionised one often settles at another site, and its main level then includes that move. Annealing, which wasn't done, would let an ionised one find lower sites and the glass close up further about it, and so raise its levels. A hop moves an O or H by over 1.5 Å to another site, or changes what an H is bonded to. It keeps any trapped electrons at every minimum and saddle on its way, and in r²SCAN has a barrier back of at least 0.15 eV. Its barrier is r²SCAN's highest saddle over the start, with no zero-point energy or correction for images. Where it has several, those within 0.1 eV of that one were tested too, and some lower ones, as where its prefactor is large. Its rate adds the waiting time over any of them that lengthens the wait by a quarter or more in some method. An untested one may still be the slowest. A rate is along that one way, and counts no time in any minimum but the start. A hop's end may fall further. A single hop may be undone, so these aren't the activation energies of diffusion. Climbing-image nudged elastic bands (NEBs) ran towards the likeliest neighbouring minima. A saddle was sought at each hump, and any that converged was relaxed down both sides, until saddles, or NEBs with no hump, joined the two ends, or a few rounds had run. The lowest hops found are given, with each sort of end in turn. Rates are from harmonic transition-state theory with quantum modes and no thermal expansion, times Skodje and Truhlar's tunnelling factor for a parabolic barrier. A prefactor is one saddle's rate divided by exp(−barrier/kT), so it includes the zero-point energy, which the barrier leaves out. Every method's rate has r²SCAN's prefactor, in which any other mode within 15 cm⁻¹ of zero counts as 15. The modes are the whole cell's, at the lower cutoff. Structures and charges are r²SCAN's. In, Ga and Zn count as bonded to O within 2.65, 2.35 and 2.5 Å, and to H within 2.45, 2.2 and 2.25. A bond to O is broken or made if it passes that by 0.15 Å on both sides. Coordinates are in Å from the O, the vacant site, the H or the middle of two H.", "film's_making": "The film is modelled by 8 cubic, periodic and stoichiometric cells of 168 atoms, with no surface and no hydrogen of their own. A learned potential cooled each from a melt, at 10 K/ps from 1,900 to 700 K, at no pressure. r²SCAN relaxed the cells to zero pressure, though a cube keeps a shear stress of about 1 GPa, and aged them: it put a vacancy (neutral, and +2) or a proton at each O, or a hydride beside each metal atom, relaxed, undid that and relaxed again, and kept any form that was over 0.04 eV lower with no O–O or metal–metal bond. A wider search can still find lower ones. A sputtered or ALD film isn't made so, and its structure may differ.", "known_errors": "At 34 sites r²SCAN's search was repeated with twice the effort and another seed. Of their 50 lowest barriers, 37 stayed within 0.05 eV. The rest moved by a median of 24%, and three several-fold, mostly as the defect began in another form. At the full cutoff and with opposite finite differences, 12 hops' r²SCAN prefactors moved by 0.08 of a decade (root mean square; 20%), but the harmonic approximation itself wasn't tested. Converged again in cells eight times as large, in r²SCAN at the lower cutoff, 61 barriers moved by 0.10 eV (root mean square; 12% of their mean), and most where the defect rearranges the film widely. Nine more had saddles whose filled level lay over r²SCAN's conduction edge or within 0.3 eV of it, and at least four of those ionised. Even with their electrons kept at the defect, the nine fell by 25% on average (17% in HSE06 at those structures), and two by over 75%. At the same structures, 31 r²SCAN barriers differed in VASP by 0.05 eV (root mean square; 6%). Against the RPA at the same structures, 36 barriers of defects with H were on average 12% lower in r²SCAN, and 7 to 8% in HSE06 and DD-PBE0, while HISS's scattered by 12%. For 24 of bare vacancies, the root mean square difference was 5% in HSE06 and DD-PBE0, 10% in r²SCAN and 14% in HISS. ", "lab_check": "We found no measured barrier or rate that is known to be this defect's, so these values are unchecked. Models of films' anneals and transistors' drift that were built on like calculations have missed their tests against measurements.", "cell": {"atoms": "In24 Ga24 Zn24 O96", "side_Å": 12.84, "film's_density_g/cm³": 5.84}, "site": "cell 5, site 96 (InGa2Zn), an O that was chosen at random, apart from its cell's others", "charges": [{"charge": "+2", "start": {"vacant_O_site_in_the_perfect_film,_which_isn't_the_chosen_one": {"its_metals_(and_how_many_O_each_has)": "In at 2.04 Å (4 O), Zn at 2.08 Å (5 O), In at 2.10 Å (6 O)", "Bader_charge_e": -1.28, "electron's_potential_energy_over_the_mean_at_O_eV": 0.23}}, "search": "19 relaxations at neighbouring places, 42 NEBs and 45 saddles", "hops": [{"hop": "the vacancy moves", "saddles_on_the_way": 2, "film's_change": {"furthest_move": "O by 2.10 Å", "move_over_0.5_Å": "6 O, 1 In, 1 Ga and 1 Zn", "bonds_broken": "4 In–O, 1 Ga–O and 1 Zn–O", "bonds_made": "3 In–O, 2 Ga–O and 4 Zn–O"}, "saddle": {"its_unstable_mode_moves_most": "O", "moving_O's_metals": "Ga at 1.82 Å (4 O), Zn at 1.90 Å (4 O)", "atoms_within_3.5_Å_of_the_moving_O_xyz": "O 0.00 0.00 0.00; Ga 1.30 0.60 1.12; Zn -1.40 0.12 -1.28; Ga 1.90 -1.10 -1.11; O 2.65 -0.57 0.54; O 0.60 -1.89 -2.08; O -1.17 2.03 -1.76; In -0.44 2.91 -0.01; Ga -2.33 -1.49 1.12; O 1.26 2.48 1.20; O -1.04 -1.53 2.43; O 2.47 0.54 -1.77; O -3.10 -0.04 0.32; O 1.41 0.32 2.91; O -2.04 -2.70 -0.26", "imaginary_wavenumber_cm⁻¹": 133}, "end": {"metals_about_the_emptied_site": "In2Ga"}, "end_over_the_start_eV": {"r²SCAN": -1.19, "HSE06": -1.07, "DD-PBE0": -1.05, "HISS": -0.9, "HSE06, relaxed": -1.07}, "barrier_eV": {"r²SCAN": 0.46, "HSE06": 0.68, "DD-PBE0": 0.74, "HISS": 1.0, "HSE06, relaxed": 0.68}, "barrier's_range_across_methods": {"eV": 0.54, "percent_of_their_mean": 76}, "repeats": [{"method": "Exact exchange with RPA correlation in our DFT code, on r²SCAN's orbitals, with a screening cutoff of 200 eV and at the same k-point and structures. The program warns of so coarse a mesh, but in one InGaZnO₄ cell a 2×2×2 one moved a level and two barriers by under 0.01 eV (about 1% of a barrier).", "barrier_eV": 0.67}], "zero-point_change_eV": -0.12, "other_saddles_that_slow_it": [{"over_r²SCAN's_highest_eV": {"r²SCAN": -0.15, "HSE06": -0.32, "DD-PBE0": -0.35, "HISS": -0.53}, "imaginary_wavenumber_cm⁻¹": 58, "zero-point_change_eV": -0.03, "prefactor_THz": {"100 °C": 9.0, "250 °C": 8.1, "400 °C": 7.8}}], "rates": {"100 °C": {"prefactor_THz": 1600.0, "log10_of_the_rate_per_second": {"r²SCAN": 8.6, "HSE06": 6.0, "DD-PBE0": 5.2, "HISS": 1.8, "HSE06, relaxed": 6.0}, "range_in_decades": 6.9}, "250 °C": {"prefactor_THz": 1000.0, "log10_of_the_rate_per_second": {"r²SCAN": 9.9, "HSE06": 8.4, "DD-PBE0": 7.8, "HISS": 5.4, "HSE06, relaxed": 8.4}, "range_in_decades": 4.5}, "400 °C": {"prefactor_THz": 840.0, "log10_of_the_rate_per_second": {"r²SCAN": 10.6, "HSE06": 9.6, "DD-PBE0": 9.3, "HISS": 7.5, "HSE06, relaxed": 9.6}, "range_in_decades": 3.1}}, "notes": ["Its rates count the other saddle given too, while the barrier and the prefactor beside them are those of r²SCAN's highest alone. A height over it is from single points at both saddles, as the search left them, with spin tested only at a narrow gap. Relaxed HSE06 takes HSE06's."]}, {"hop": "the vacancy moves", "saddles_on_the_way": 2, "film's_change": {"furthest_move": "O by 2.44 Å", "move_over_0.5_Å": "7 O, 1 In, 1 Zn and 1 Ga", "bonds_broken": "2 In–O and 1 Ga–O", "bonds_made": "3 In–O, 2 Ga–O and 2 Zn–O"}, "saddle": {"its_unstable_mode_moves_most": "O", "moving_O's_metals": "Ga at 1.80 Å (4 O), Zn at 1.92 Å (4 O)", "atoms_within_3.5_Å_of_the_moving_O_xyz": "O 0.00 0.00 0.00; Ga -1.62 0.52 0.59; Zn 1.15 0.43 -1.48; Ga -1.50 -0.88 -1.86; O -0.50 0.41 -2.57; In 1.26 2.05 1.32; O -1.55 -0.07 2.28; O -2.79 -0.28 -0.69; O 1.66 2.30 -0.72; O 1.70 0.39 2.44; O -2.13 2.26 0.80; O 2.57 -0.71 -1.88; In -0.39 -1.55 3.06", "imaginary_wavenumber_cm⁻¹": 208}, "end": {"metals_about_the_emptied_site": "GaZn2"}, "end_over_the_start_eV": {"r²SCAN": -0.52, "HSE06": -0.49, "DD-PBE0": -0.49, "HISS": -0.46, "HSE06, relaxed": -0.49}, "barrier_eV": {"r²SCAN": 0.93, "HSE06": 1.09, "DD-PBE0": 1.12, "HISS": 1.24, "HSE06, relaxed": 1.09}, "barrier's_range_across_methods": {"eV": 0.32, "percent_of_their_mean": 29}, "zero-point_change_eV": -0.07, "rates": {"100 °C": {"prefactor_THz": 170.0, "log10_of_the_rate_per_second": {"r²SCAN": 1.7, "HSE06": -0.5, "DD-PBE0": -0.9, "HISS": -2.6, "HSE06, relaxed": -0.4}, "range_in_decades": 4.3}, "250 °C": {"prefactor_THz": 140.0, "log10_of_the_rate_per_second": {"r²SCAN": 5.2, "HSE06": 3.6, "DD-PBE0": 3.4, "HISS": 2.2, "HSE06, relaxed": 3.7}, "range_in_decades": 3.1}, "400 °C": {"prefactor_THz": 120.0, "log10_of_the_rate_per_second": {"r²SCAN": 7.2, "HSE06": 5.9, "DD-PBE0": 5.7, "HISS": 4.8, "HSE06, relaxed": 6.0}, "range_in_decades": 2.4}}}, {"hop": "the vacancy moves", "saddles_on_the_way": 4, "film's_change": {"furthest_move": "O by 1.60 Å", "move_over_0.5_Å": "10 O, 3 Zn, 1 Ga and 1 In", "bonds_broken": "3 In–O, 2 Ga–O and 5 Zn–O", "bonds_made": "2 In–O, 3 Ga–O and 5 Zn–O"}, "saddle": {"its_unstable_mode_moves_most": "In", "moving_O's_metals": "Ga at 1.88 Å (4 O), Zn at 1.90 Å (4 O), In at 2.04 Å (5 O)", "atoms_within_3.5_Å_of_the_moving_O_xyz": "O 0.00 0.00 0.00; Ga -1.22 1.37 -0.42; Zn 0.05 -1.59 -1.03; In 0.23 0.27 2.01; O -1.05 2.15 1.26; O -0.23 2.01 -1.85; O 0.40 -0.70 -3.00; O -1.70 -2.03 -1.68; In 2.97 1.26 -0.28; Ga 0.93 1.10 -2.97; O 1.34 -2.88 -0.99; O 0.49 -1.62 2.89; O 2.19 1.08 2.33; O -2.94 1.37 -1.01", "imaginary_wavenumber_cm⁻¹": 62}, "end": {"metals_about_the_emptied_site": "Ga3"}, "end_over_the_start_eV": {"r²SCAN": 0.42, "HSE06": 0.48, "DD-PBE0": 0.49, "HISS": 0.52, "HSE06, relaxed": 0.47}, "barrier_eV": {"r²SCAN": 0.98, "HSE06": 1.1, "DD-PBE0": 1.12, "HISS": 1.2, "HSE06, relaxed": 1.1}, "barrier's_range_across_methods": {"eV": 0.23, "percent_of_their_mean": 21}, "zero-point_change_eV": -0.08, "other_saddles_that_slow_it": [{"over_r²SCAN's_highest_eV": {"r²SCAN": -0.15, "HSE06": -0.04, "DD-PBE0": -0.02, "HISS": 0.09}, "imaginary_wavenumber_cm⁻¹": 63, "zero-point_change_eV": -0.12, "prefactor_THz": {"100 °C": 5400.0, "250 °C": 3600.0, "400 °C": 3000.0}}, {"over_r²SCAN's_highest_eV": {"r²SCAN": -0.22, "HSE06": -0.28, "DD-PBE0": -0.29, "HISS": -0.32}, "imaginary_wavenumber_cm⁻¹": 138, "zero-point_change_eV": -0.06, "prefactor_THz": {"100 °C": 110.0, "250 °C": 87.0, "400 °C": 81.0}}], "rates": {"100 °C": {"prefactor_THz": 3200.0, "log10_of_the_rate_per_second": {"r²SCAN": 2.3, "HSE06": 0.6, "DD-PBE0": 0.2, "HISS": -1.7, "HSE06, relaxed": 0.5}, "range_in_decades": 4.1}, "250 °C": {"prefactor_THz": 2600.0, "log10_of_the_rate_per_second": {"r²SCAN": 5.9, "HSE06": 4.7, "DD-PBE0": 4.4, "HISS": 3.0, "HSE06, relaxed": 4.7}, "range_in_decades": 2.9}, "400 °C": {"prefactor_THz": 2400.0, "log10_of_the_rate_per_second": {"r²SCAN": 7.8, "HSE06": 6.9, "DD-PBE0": 6.7, "HISS": 5.7, "HSE06, relaxed": 6.9}, "range_in_decades": 2.1}}, "notes": ["Its prefactor is unusually large, as the modes are much softer at the saddle. The harmonic rate may be too high.", "Its rates count the other saddles given too, while the barrier and the prefactor beside them are those of r²SCAN's highest alone. A height over it is from single points at both saddles, as the search left them, with spin tested only at a narrow gap. Relaxed HSE06 takes HSE06's."]}]}, {"charge": "0", "start": {"vacant_O_site_in_the_perfect_film": {"its_metals_(and_how_many_O_each_has)": "Ga at 1.86 Å (4 O), Ga at 1.90 Å (4 O), Zn at 2.06 Å (5 O), In at 2.29 Å (6 O)", "Bader_charge_e": -1.31, "electron's_potential_energy_over_the_mean_at_O_eV": -0.45}, "trapped_electrons": {"of_the_highest_filled_level": "Ga with 3 O has 18% (and gains 0.64 e), Ga with 4 O has 15% (and gains 0.52 e)", "closest_of_those_metals": "Ga–Ga at 2.71 Å, against 3.26 in the perfect film"}}, "search": "14 relaxations at neighbouring places, 14 NEBs and 15 saddles", "ionising": "It can give electrons to the conduction band. In r²SCAN the lowest such way found has its top 0.41 eV over the start. That is only an upper bound, and has no rate, since the band lies well over its true edge at this k-point.", "hops": "None with a converged saddle and its electrons trapped all the way was found within about 3.5 eV, which doesn't show that there is none.", "notes": ["Its first way out only rearranged the O about it, while its electrons stayed on the same two metals. The search went on past such minima, and counted them as its own site."]}], "note_on_the_runs": "A run of rough relaxations has up to four, with the time of all and the steps of the longest.", "run_times": ["rough r²SCAN relaxations of a search, in our DFT code, 11 runs (167 atoms): 72 to 543 s each on 8 vCPUs (AMD EPYC, Intel Xeon).", "rough r²SCAN bands, with their saddles and descents, in our DFT code, 55 runs (167 atoms): 101 to 1,492 s each on 8 vCPUs (AMD EPYC, Intel Xeon).", "r²SCAN saddle search and single point, in our DFT code, 4 runs (167 atoms): 247 to 334 s each on 8 vCPUs (AMD EPYC).", "single points in HSE06, DD-PBE0, HISS, with the search for lower states, in our DFT code, 6 runs (167 atoms): 36 to 77 s each on one H200.", "HSE06 saddle search and single point, in our DFT code, 3 runs (167 atoms): 26 to 32 s each on one H200.", "r²SCAN relaxation and single point, in our DFT code, 3 runs (167 atoms): 144 to 245 s each on 8 vCPUs (AMD EPYC).", "HSE06 relaxation and single point, in our DFT code, 3 runs (167 atoms): 19 to 36 s each on one H200.", "the whole cell's rough r²SCAN force constants, by finite differences, in our DFT code, 4 runs (167 atoms): 160 to 413 s each on one H200.", "single point with r²SCAN, then the RPA, in our DFT code, 2 runs (167 atoms): 85 to 90 s each on one H200.", "rough r²SCAN bands, with their saddles and descents, in our DFT code (167 atoms): 120 s on one H100.", "the whole cell's rough r²SCAN force constants, by finite differences, in our DFT code, 3 runs (167 atoms): 180 to 221 s each on one H100.", "single points in r²SCAN, HSE06, DD-PBE0, HISS, with the search for lower states, in our DFT code, 5 runs (167 atoms): 40 to 62 s each on one H100."]}